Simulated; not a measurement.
{"subject": "Segregation of B to the Σ3 (112)[1-10] symmetric tilt boundary of W (bcc)", "series": ["Guests at the Σ3 (112)[1-10] symmetric tilt boundary of W (bcc), in which the guest changes", "B at the grain boundaries of W (bcc), in which the boundary changes", "B at the Σ3 (112)[1-10] symmetric tilt boundary of bcc metals, in which the host changes"], "method": "Plane-wave PAW r²SCAN, at a cutoff of 330 eV, with no spin–orbit coupling, zero-point energy or entropy. The periodic cell has 120 sites and one guest for every 0.74 nm² of the boundary, 9.0 Å from its images. Its size is fixed, and its second boundary, whose atoms are held, is 13.0 Å away. The learned potential PET-MAD proposed forms at the boundary from 42 starts. r²SCAN relaxed 7 of those forms, mostly the likeliest to be lowest. The perfect crystal, in a cell of 128 sites, was searched likewise. The starts had the guest both on sites and in holes, and an atom that it replaces goes to the perfect crystal. A guest beside a vacancy wasn't tried, and a large one may lie lower there. Relaxations ran to 0.015 eV/Å, looser than the program's default, on 6 k-points with a Gaussian smearing of 0.25 eV. Each energy is a single point on 30 k-points, at a smearing of 0.15 eV, with a search for lower electronic states, extrapolated to no smearing. In those the program solves a few k-points and interpolates to the rest, which isn't its default, and the search's trials take a coarser mesh. The other cells' meshes are about as dense. The other methods are such single points on r²SCAN's lowest structures, scaled to their own volume of W: PBEsol (330 eV, lengths × 0.9952) and RPBE (330 eV, lengths × 1.0091). Neighbours are an element's atoms up to 1.25 times as far as its nearest. A segregation energy is a form's energy less that of the guest's lowest form in the perfect crystal, so a negative one means that the boundary binds it. Whether the guest would dissolve or precipitate isn't tested.", "known_errors": "In our tests on 14 cases in metals, twice the area moved the lowest segregation energy by 0.04 eV on average (6% of the mean size, and at most 0.20 eV), and the change in the work of separation by 0.05 eV on average (5% of the mean size, and at most 0.39 eV). Harder searches on other potentials found a form over 0.05 eV lower, in the bulk or at the boundary, in none of 40 random cases, and on the faces in 1 of 40.", "lab_check": "This sort missed its lab check, of segregation energies in metals. Differences between guests' enthalpies in one metal were off by 0.43 eV, or 139% of their measured size. The median of three of our higher-energy boundaries stood for a polycrystal. Ours is the lowest site's energy at 0 K, while a measurement is made hot, and averages over many sites.", "clean_boundary": {"method": "r²SCAN", "crystal": "bcc", "sigma": 3, "disorientation_deg": 60.0, "energy_J_m2": 0.831, "excess_volume_A": 0.09, "work_of_separation_J_m2": 6.65, "roomiest_hole_radius_A": 1.97, "roomiest_hole_radius_in_the_bulk_A": 1.77, "repeat_in_coincidence_cells": 1, "found_by": "A search of 3,727 trials on interatomic potentials, ranked by the learned PET-MAD, varied the grains' slide, the boundary's number of atoms and its repeat, at the crystal's composition. r²SCAN relaxed the lowest candidates, and this is the lowest of those that ended soundly, or the simplest that ties with it."}, "in_the_perfect_crystal": [{"form": "interstitial", "r²SCAN": {"nearest_site_of_the_clean_cell_A": 1.58, "guest_to_neighbours_A": {"W": [1.97, 1.97, 2.21, 2.21, 2.21, 2.21]}, "guest_Voronoi_volume_A3": 9.6, "largest_move_of_the_host_A": 0.38, "guest_Bader_charge_e": -1.28}}, {"form": "in place of W", "r²SCAN": {"site_without_the_guest": {"neighbours": "14 W at a mean 2.92 Å", "Voronoi_volume_A3": 15.9}, "guest_off_that_site_A": 0.76, "guest_to_neighbours_A": {"W": [2.35, 2.35, 2.36, 2.36, 2.44]}, "guest_Voronoi_volume_A3": 14.9, "largest_move_of_the_host_A": 0.03, "guest_Bader_charge_e": -0.77, "above_the_lowest_eV": 0.6}}], "at_the_boundary": [{"form": "interstitial, on the plane", "such_places_per_nm2": 8.13, "r²SCAN": {"nearest_site_of_the_clean_cell_A": 1.9, "guest_to_neighbours_A": {"W": [2.08, 2.08, 2.08, 2.08, 2.24, 2.25]}, "guest_Voronoi_volume_A3": 9.8, "largest_move_of_the_host_A": 0.18, "guest_Bader_charge_e": -1.3, "segregation_energy_eV": -1.7}}, {"form": "interstitial, 1.3 Å from the plane", "such_places_per_nm2": 16.26, "r²SCAN": {"nearest_site_of_the_clean_cell_A": 1.6, "guest_to_neighbours_A": {"W": [1.99, 2.01, 2.19, 2.2, 2.21, 2.21]}, "guest_Voronoi_volume_A3": 9.7, "largest_move_of_the_host_A": 0.4, "guest_Bader_charge_e": -1.29, "segregation_energy_eV": -1.03}}, {"form": "interstitial, 0.3 Å from the plane", "such_places_per_nm2": 32.52, "r²SCAN": {"nearest_site_of_the_clean_cell_A": 1.64, "guest_to_neighbours_A": {"W": [2.03, 2.03, 2.2, 2.21, 2.39, 2.51]}, "guest_Voronoi_volume_A3": 10.4, "largest_move_of_the_host_A": 0.4, "guest_Bader_charge_e": -1.11, "segregation_energy_eV": -0.88}}, {"form": "interstitial, 1.9 Å from the plane", "such_places_per_nm2": 32.52, "r²SCAN": {"nearest_site_of_the_clean_cell_A": 1.43, "guest_to_neighbours_A": {"W": [1.99, 2.01, 2.18, 2.22, 2.22, 2.23]}, "guest_Voronoi_volume_A3": 9.8, "largest_move_of_the_host_A": 0.58, "guest_Bader_charge_e": -1.28, "segregation_energy_eV": -0.71}}, {"form": "interstitial, 2.6 Å from the plane", "such_places_per_nm2": 16.26, "r²SCAN": {"nearest_site_of_the_clean_cell_A": 1.47, "guest_to_neighbours_A": {"W": [1.99, 2.0, 2.18, 2.2, 2.2, 2.22]}, "guest_Voronoi_volume_A3": 9.7, "largest_move_of_the_host_A": 0.53, "guest_Bader_charge_e": -1.3, "segregation_energy_eV": -0.39}}, {"form": "interstitial, 3.9 Å from the plane", "such_places_per_nm2": 16.26, "r²SCAN": {"nearest_site_of_the_clean_cell_A": 1.53, "guest_to_neighbours_A": {"W": [1.98, 1.98, 2.2, 2.2, 2.21, 2.21]}, "guest_Voronoi_volume_A3": 9.6, "largest_move_of_the_host_A": 0.45, "guest_Bader_charge_e": -1.3, "segregation_energy_eV": -0.28}}], "lowest_form": {"segregation_energy_eV": {"r²SCAN": -1.7, "PBEsol": -1.64, "RPBE": -1.54}, "agreement": "The methods agree on the sign. In r²SCAN, PBEsol and RPBE the boundary binds the guest. They span 0.16 eV, or 9% of the largest."}, "cohesion": {"method": "The cell is parted at the weakest cut that was found for the clean boundary (others may be as weak) by 13 Å of vacuum, with a dipole correction, and relaxed. The change in the work of separation is the guest's energy on the faces less that in its lowest form at the boundary (Rice and Wang's measure), so a positive one strengthens it and a negative one embrittles it. This is ideal brittle parting, with no plasticity, and it matters only as far as the guest gathers there. r²SCAN relaxed 2 of the potential's forms on the faces.", "lab_check": "This sort passed its lab check, of the sign of a guest's effect on cohesion in metals. Most of those measurements are loose, and the size of the change is unchecked.", "with_the_guest_in_its_lowest_form_on_or_just_under_either_face": {"form": "in place of W, 0.5 Å beneath the outermost plane of a face, though open to the vacuum", "r²SCAN": {"site_without_the_guest": {"neighbours": "8 W at a mean 2.82 Å"}, "guest_off_that_site_A": 0.78, "guest_to_neighbours_A": {"W": [2.22, 2.29, 2.29, 2.29, 2.38]}, "largest_move_of_the_host_A": 0.12, "guest_Bader_charge_e": -0.99, "change_in_work_function_eV": -0.03, "segregation_energy_eV": -2.78}, "change_in_work_of_separation_eV_per_guest": {"r²SCAN": -1.09, "PBEsol": -1.02, "RPBE": -0.93}, "at_this_coverage": {"r²SCAN": {"J_m2": -0.24, "percent_of_the_clean_work": -3.6}}, "agreement": "The methods agree on the sign. In r²SCAN, PBEsol and RPBE it lowers the work of separation of the boundary. They span 0.16 eV, or 15% of the largest."}, "with_the_guest_left_where_that_cut_finds_it": {"form": "added, 0.6 Å beyond the outermost plane of a face", "r²SCAN": {"guest_to_neighbours_A": {"W": [2.17, 2.28, 2.29, 2.31]}, "largest_move_of_the_host_A": 0.1, "guest_Bader_charge_e": -0.84, "change_in_work_function_eV": 0.19, "segregation_energy_eV": -2.43}, "change_in_work_of_separation_eV_per_guest": {"r²SCAN": -0.73, "PBEsol": -0.7, "RPBE": -0.6}, "at_this_coverage": {"r²SCAN": {"J_m2": -0.16, "percent_of_the_clean_work": -2.4}}, "agreement": "The methods agree on the sign. In r²SCAN, PBEsol and RPBE it lowers the work of this parting, which isn't the easiest. They span 0.13 eV, or 18% of the largest."}}, "structure": {"about": "The lowest form at the boundary, relaxed in r²SCAN, in Å, from the guest outwards. The boundary is normal to z.", "cell": [[8.963, 0.0, 0.0], [4.482, 8.233, 0.0], [0.0, 0.0, 26.052]], "atoms": "B 0.00 0.00 0.00; W 0.00 1.44 -1.50; W 0.00 1.44 1.50; W 0.00 -1.49 1.46; W 0.00 -1.49 -1.46; W -2.22 0.32 0.00; W 2.22 0.32 0.00; W 2.25 -2.42 0.00; W -2.25 -2.42 0.00; W -2.24 -0.53 2.66; W -2.24 -0.53 -2.66; W 2.24 -0.53 -2.66; W 2.24 -0.53 2.66; W 2.23 3.11 0.00; W -2.23 3.11 0.00; W 0.00 0.39 -3.96; W 0.00 0.39 3.96; W -2.25 2.22 -2.66; W 2.25 2.22 -2.66; W -2.25 2.22 2.66; W 2.25 2.22 2.66; W 0.00 4.10 -1.38; W 0.00 4.10 1.38; W 0.00 -2.36 3.98; W 0.00 -2.37 -3.98; W -2.24 -3.27 2.65; W 2.24 -3.27 2.65; W -2.24 -3.28 -2.65; W 2.24 -3.28 -2.65; W 4.48 1.30 -1.37; W 4.48 1.30 1.37; W -4.48 -1.43 1.38; W -4.48 -1.43 -1.37; W 0.00 3.16 -3.96; W 0.00 3.16 3.96; W -2.24 1.31 -5.24; W 2.24 1.31 -5.24; W -2.24 1.31 5.24; W 2.24 1.31 5.24; W -2.24 -1.44 -5.24; W -2.24 -1.43 5.24; W 2.24 -1.44 -5.24; W 2.25 -1.43 5.24; W 4.48 0.40 -3.94; W 4.48 0.40 3.94; W 4.48 4.02 -1.37; W 4.48 4.02 1.37; W -4.48 -2.34 3.95; W -4.48 -2.34 -3.94; W 0.00 -0.52 -6.53; W 0.00 -0.52 6.54; W 4.48 3.14 -3.95; W 4.48 3.14 3.95; W 0.00 2.22 -6.53; W 0.00 2.22 6.53; W -2.24 4.05 -5.24; W 2.24 4.05 -5.24; W -2.24 4.05 5.24; W 2.24 4.05 5.24; W 0.00 -3.27 6.53; W 0.00 -3.27 -6.53; W -4.48 -0.52 -6.52; W -4.48 -0.52 6.53; W -2.24 0.39 -7.82; W 2.24 0.39 -7.82; W -2.24 0.39 7.82; W 2.24 0.39 7.82; W 4.48 2.22 -6.53; W 4.48 2.22 6.53; W -2.24 -2.35 -7.82; W 2.24 -2.35 -7.82; W -2.24 -2.35 7.82; W 2.24 -2.35 7.82; W -4.48 -3.26 6.53; W -4.48 -3.26 -6.53; W 2.24 3.13 -7.82; W -2.24 3.14 -7.82; W 2.24 3.14 7.82; W -2.24 3.14 7.82; W 0.00 1.30 -9.11; W 0.00 1.30 9.11; W 0.00 -1.44 -9.10; W 0.00 -1.44 9.11; W 0.00 4.05 -9.10; W 0.00 4.05 9.11; W 4.48 1.30 -9.10; W 4.48 1.30 9.11; W -4.48 -1.44 -9.11; W -4.48 -1.44 9.11; W -2.24 -0.51 -10.40; W 2.24 -0.51 -10.40; W -2.24 -0.51 10.40; W 2.24 -0.51 10.40; W 2.24 2.23 -10.40; W -2.24 2.23 -10.40; W 2.24 2.23 10.40; W -2.24 2.23 10.40; W 4.48 4.05 -9.11; W 4.48 4.05 9.11; W -2.24 -3.26 -10.40; W -2.24 -3.26 10.40; W 2.24 -3.26 -10.40; W 2.24 -3.26 10.40; W 0.00 0.40 -11.66; W 0.00 0.40 11.66; W 0.00 -2.35 -11.66; W 0.00 -2.35 11.66; W 0.00 3.14 -11.66; W 0.00 3.14 11.66; W 4.48 0.40 -11.66; W 4.48 0.40 11.66; W -4.48 -2.35 -11.66; W -4.48 -2.35 11.66; W 4.48 3.14 -11.66; W 4.48 3.14 11.66; W -2.24 1.33 -13.03; W 2.24 1.33 -13.03; W -2.24 -1.41 -13.03; W 2.24 -1.41 -13.03; W -2.24 4.08 -13.03; W 2.24 4.08 -13.03"}, "run_times": ["relaxations with the learned potential PET-MAD, which propose the guest's sites, 4 runs (120 to 128 atoms): 77 to 155 s each on 16 vCPUs (AMD EPYC, Intel Xeon).", "r²SCAN relaxation, 19 runs (119 to 129 atoms): 105 to 921 s each on 8 vCPUs (AMD EPYC, Intel Xeon).", "r²SCAN single point, with a search for lower electronic states, in the DFT code, 3 runs (128 to 129 atoms): 31 to 38 s each on one H200.", "PBEsol stresses of the perfect crystal, for its lattice, in the DFT code (1 atoms): 4 s on 16 vCPUs (AMD EPYC).", "PBEsol single point, with a search for lower electronic states, in the DFT code, 3 runs (120 to 129 atoms): 14 to 28 s each on one H200.", "RPBE stresses of the perfect crystal, for its lattice, in the DFT code (1 atoms): 5 s on 16 vCPUs (AMD EPYC).", "RPBE single point, with a search for lower electronic states, in the DFT code, 3 runs (120 to 129 atoms): 12 to 31 s each on one H200.", "r²SCAN single point, with a search for lower electronic states, in the DFT code, 10 runs (120 to 121 atoms): 342 to 1,092 s each on 16 vCPUs (AMD EPYC, Intel Xeon).", "PBEsol single point, with a search for lower electronic states, in the DFT code, 2 runs (120 to 121 atoms): 209 to 282 s each on 16 vCPUs (AMD EPYC, Intel Xeon).", "RPBE single point, with a search for lower electronic states, in the DFT code, 2 runs (120 to 121 atoms): 234 to 288 s each on 16 vCPUs (AMD EPYC, Intel Xeon).", "PBEsol single point, with a search for lower electronic states, in the DFT code, 2 runs (120 to 121 atoms): 26 to 32 s each on one H100.", "RPBE single point, with a search for lower electronic states, in the DFT code, 2 runs (120 to 121 atoms): 32 to 37 s each on one H100."]}